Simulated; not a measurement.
{"material": "Pnma LaYO₃(100) on Fm-3m Ar(110)", "family": "junctions of semiconductors and insulators", "design": {"substrate": "Ar", "film": "LaYO3", "fit": 1}, "method": "One abrupt interface between two stoichiometric slabs in vacuum, at 0 K, with the film strained to the substrate. Indices are on the axes of each space group's standard setting. Each crystal was relaxed beforehand in r²SCAN+rVV10 in VASP. The learned potential PET-MAD ranked its faces and endings, and with D3 chose the arrangement, and but for magnetic metals and some other magnets set the film's thinning and inner displacements and each slab's far face, which DFT holds as they are. r²SCAN+rVV10 in our DFT code (PAW, 480 eV, dipole correction) relaxed up to 6 Å on each side of the interface, and the same atoms of each slab alone, for up to three pairs of endings. The values are those of the pair with the highest work of separation less the cost of its two cuts, which is the potential's less what the bare slabs gain in DFT. Band edges are those of the unstrained bulk crystals in HSE06, plus any spin–orbit shift from r²SCAN in VASP, lined up by the atoms' potentials in each slab's middle, and followed to the interface along any field there.", "check_against_measurements": {"summary": "The valence offsets were compared with published measurements on 103 pairs, whatever face was measured, and the conduction offsets on 40, many of them derived from measured gaps. They were 0.91 and 0.93 eV off (root mean square). Half of the valence offsets were within 0.38 eV, but 19 missed by over 1 eV, and the worst by 3.9 eV. Sorted afterwards, those with a face that is said to be made neutral by a partly filled plane, or with a warning of a field, did no better than predicting no change, and those with a gap of over 6 eV were about 1.2 eV off. The work and the dipole are unchecked. About a fifth of the library was added after this comparison: most of its magnets, ordered alloys and semimetals, every crystal of over 24 atoms, and those with Pr, Nd or a noble gas.", "properties": {"valence offset": {"bar": "missed, with a mean error in a change of 0.92 eV, against a bar of 0.35 and 1.76 for predicting no change", "least_change_taken_as_resolved": "0.95 eV"}, "conduction offset": {"bar": "missed, with a mean error in a change of 0.70 eV, against a bar of 0.35 and 1.42 for predicting no change", "least_change_taken_as_resolved": "0.95 eV"}}}, "known_limit": "Our DFT code often warns that a k-mesh, which is shifted off Γ, lacks the crystal's symmetry. For 107 bulk crystals with that warning, the HSE06 gaps were within 0.1 eV of VASP's. Its effect on the slabs is untested.", "warnings": ["Nothing tests how far the two crystals would react in time, or whether this interface could be grown. Other faces, endings or oxygen contents can give very different values."], "caution": "Some of these results are doubtful; see the notes after them.", "substrate": {"formula": "Ar", "space_group": "Fm-3m", "lattice_lengths_A": [5.176, 5.176, 5.176], "face": "(110)", "cells_in_the_ending": 1, "outer_planes_before_relaxing": "Ar, Ar at 1.8 Å", "hse06_gap_eV": 10.41, "r2scan_rvv10_gap_without_spin_orbit_coupling_eV": 9.53, "spin_orbit_coupling_included": false, "bare_ionisation_energy_eV": 10.9, "bare_electron_affinity_eV": 0.48}, "film": {"formula": "LaYO3", "space_group": "Pnma", "lattice_lengths_A": [6.075, 8.487, 5.868], "face": "(100)", "cells_in_the_ending": 1, "outer_planes_before_relaxing": "O₂, LaO at 0.8 Å, Y₂ at 1.2 Å, LaO at 1.5 Å", "on_the_relaxed_bare_face": "each element's outermost atom lies at a depth of 0.0 Å for O, 0.7 Å for La and 0.8 Å for Y", "note": "The lattice lengths are the unstrained crystal's, and the bare levels the strained film's.", "hse06_gap_eV": 6.36, "r2scan_rvv10_gap_without_spin_orbit_coupling_eV": 4.99, "spin_orbit_coupling_included": true, "bare_ionisation_energy_eV": 6.52, "bare_electron_affinity_eV": 0.16}, "fit": "3 cells of LaYO₃(100) on 8 of Ar(110), with [01-1] along [001], in 151.6 Å² and 260 atoms; the film is strained by +1.9% and −0.4% in the plane and −0.5% along its normal", "values": {"valence_offset_eV": 4.87, "conduction_offset_eV": 0.81, "work_of_separation_J_per_m2": 0.14, "shortest_distance_across_A": 3.17, "interface_dipole_eV": 0.49, "alignment": "staggered (type II), with the lower conduction edge in Ar and the higher valence edge in LaYO₃"}, "standard_errors": {}, "definitions": {"valence_offset_eV": "The film's valence edge less the substrate's.", "conduction_offset_eV": "The film's conduction edge less the substrate's.", "work_of_separation_J_per_m2": "The energy to part the interface into two relaxed slabs, with the film still strained.", "shortest_distance_across_A": "The shortest distance between an atom of the substrate and one of the film.", "interface_dipole_eV": "How far joining raises the film's levels against the substrate's, from where a common vacuum level puts them."}, "search": ["the learned potential PET-MAD, with D3's dispersion, relaxed 32 placings, and has a work of separation of 0.13 J/m² for this one", "LaYO₃ ends, before relaxing and in one cell of its face, in O₂, LaO at 0.8 Å, Y₂ at 1.2 Å, LaO at 1.5 Å"], "other_endings": [], "bonding": "shortest distance across 3.17 Å (Y–Ar, the film's atom first); contacts within 1.17 times their covalent radii and 0.7 Å of both atoms' shortest: Y–Ar 3.3 per nm² at 3.17–3.28 Å, La–Ar 1.3 per nm² at 3.44–3.51 Å", "structure": {"cell_A": [[0.0, 10.353, 0.0], [-14.641, 0.0, 0.0], [0.0, 0.0, 50.4]], "symbols": "Ar Ar Ar Ar Ar Ar Ar Ar Ar Ar Ar Ar Ar Ar Ar Ar Ar Ar Ar Ar Ar Ar Ar Ar Ar Ar Ar Ar Ar Ar Ar Ar Ar Ar Ar Ar Ar Ar Ar Ar Ar Ar Ar Ar Ar Ar Ar Ar Ar Ar Ar Ar Ar Ar Ar Ar Ar Ar Ar Ar Ar Ar Ar Ar Ar Ar Ar Ar Ar Ar Ar Ar Ar Ar Ar Ar Ar Ar Ar Ar O O O La Y Y La O O O O O O La Y Y La O O O O O O La Y Y La O O O O O O La Y Y La O O O O O O La Y Y La O O O O O O La Y Y La O O O O O O La Y Y La O O O O O O La Y Y La O O O O O O La Y Y La O O O O O O La Y Y La O O O O O O La Y Y La O O O O O O La Y Y La O O O O O O La Y Y La O O O O O O La Y Y La O O O O O O La Y Y La O O O O O O La Y Y La O O O O O O La Y Y La O O O O O O La Y Y La O O O", "substrate_atoms": 80, "positions_from_the_learned_potential_A": [[-9.17, 2.59, 6.83], [-10.99, 10.34, 8.76], [-9.16, 2.58, 10.67], [-10.98, 0.0, 12.66], [-9.15, 2.59, 14.49], [-10.98, 0.0, 16.32], [-9.15, 2.59, 18.15], [-11.01, 0.19, 20.46], [-8.95, 2.8, 21.61], [-11.28, 1.05, 24.7], [-9.17, 7.76, 6.83], [-10.99, 5.17, 8.76], [-9.16, 7.76, 10.67], [-10.98, 5.18, 12.66], [-9.15, 7.76, 14.49], [-10.98, 5.18, 16.32], [-9.15, 7.76, 18.15], [-11.06, 5.21, 20.08], [-8.89, 7.57, 23.43], [-9.82, 4.32, 24.54], [-5.51, 2.59, 6.83], [-7.33, 10.34, 8.76], [-5.5, 2.58, 10.67], [-7.32, 0.0, 12.66], [-5.49, 2.59, 14.49], [-7.32, 0.0, 16.32], [-5.49, 2.59, 18.15], [-7.44, 9.63, 20.75], [-5.4, 2.17, 21.7], [-7.8, 0.62, 24.05], [-5.51, 7.76, 6.83], [-7.33, 5.17, 8.76], [-5.5, 7.76, 10.67], [-7.32, 5.18, 12.66], [-5.49, 7.76, 14.49], [-7.32, 5.18, 16.32], [-5.49, 7.76, 18.15], [-7.38, 5.85, 20.72], [-5.27, 7.88, 23.09], [-6.18, 4.63, 23.98], [-1.85, 2.59, 6.83], [-3.67, 10.34, 8.76], [-1.84, 2.58, 10.67], [-3.66, 0.0, 12.66], [-1.83, 2.59, 14.49], [-3.66, 0.0, 16.32], [-1.83, 2.59, 18.15], [-3.57, 9.82, 20.44], [-1.9, 2.46, 21.67], [-4.29, 0.47, 24.71], [-1.85, 7.76, 6.83], [-3.67, 5.17, 8.76], [-1.84, 7.76, 10.67], [-3.66, 5.18, 12.66], [-1.83, 7.76, 14.49], [-3.66, 5.18, 16.32], [-1.83, 7.76, 18.15], [-3.84, 5.3, 20.28], [-1.78, 7.54, 22.41], [-2.3, 4.48, 24.42], [-12.83, 2.59, 6.83], [-0.01, 10.34, 8.76], [-12.82, 2.58, 10.67], [0.0, 0.0, 12.66], [-12.81, 2.59, 14.49], [0.0, 0.0, 16.32], [-12.81, 2.59, 18.15], [-14.56, 10.3, 20.02], [-13.07, 3.62, 22.9], [-14.62, 0.17, 23.56], [-12.83, 7.76, 6.83], [-0.01, 5.17, 8.76], [-12.82, 7.76, 10.67], [0.0, 5.18, 12.66], [-12.81, 7.76, 14.49], [0.0, 5.18, 16.32], [-12.81, 7.76, 18.15], [-0.1, 5.28, 20.22], [-12.21, 7.77, 22.31], [-14.26, 6.71, 24.92], [-14.11, 7.58, 43.57], [-1.74, 4.36, 43.56], [-12.89, 4.31, 43.12], [-8.5, 6.38, 42.9], [-0.11, 3.16, 42.72], [-12.43, 6.44, 42.71], [-1.31, 6.48, 42.65], [-11.53, 8.52, 42.5], [-10.48, 5.94, 41.58], [-8.75, 8.39, 41.58], [-13.43, 6.61, 40.84], [-0.6, 4.02, 40.83], [-11.64, 3.42, 40.19], [-10.89, 8.07, 40.09], [-12.24, 1.26, 39.79], [-9.81, 4.7, 39.79], [-13.5, 4.72, 39.43], [-12.84, 9.44, 39.5], [-10.93, 6.23, 38.59], [-9.17, 8.74, 38.6], [-14.06, 7.02, 37.89], [-1.18, 4.5, 37.9], [-12.8, 4.24, 37.1], [-8.63, 6.47, 37.02], [-0.01, 2.97, 36.73], [-12.21, 6.42, 36.74], [-1.16, 6.37, 36.45], [-11.62, 8.59, 36.38], [-10.38, 5.82, 35.58], [-8.62, 8.33, 35.57], [-13.48, 6.61, 34.87], [-0.61, 4.1, 34.87], [-11.63, 3.41, 34.07], [-10.92, 8.1, 34.0], [-12.21, 1.24, 33.72], [-9.77, 4.69, 33.72], [-13.5, 4.74, 33.43], [-12.8, 9.42, 33.35], [-10.93, 6.23, 32.55], [-9.17, 8.74, 32.55], [-14.06, 7.02, 31.85], [-1.18, 4.5, 31.86], [-12.84, 4.27, 30.97], [-8.62, 6.45, 31.01], [-0.04, 2.98, 30.66], [-12.24, 6.44, 30.66], [-1.15, 6.34, 30.36], [-11.63, 8.59, 30.28], [-10.36, 5.74, 29.62], [-8.54, 8.33, 29.62], [-13.64, 6.66, 28.87], [-0.71, 4.22, 28.86], [-11.55, 3.36, 27.97], [-11.07, 8.2, 27.83], [-12.43, 1.27, 27.72], [-9.88, 4.88, 27.72], [-13.4, 4.66, 27.52], [-12.9, 9.48, 27.33], [-11.49, 6.11, 26.9], [-9.22, 9.28, 26.89], [-4.35, 0.68, 43.57], [-6.62, 7.81, 43.56], [-3.13, 7.76, 43.12], [-13.38, 9.83, 42.9], [-4.99, 6.61, 42.72], [-2.67, 9.89, 42.71], [-6.2, 9.93, 42.65], [-1.77, 1.62, 42.5], [-0.72, 9.39, 41.58], [-13.63, 1.49, 41.58], [-3.67, 10.06, 40.84], [-5.48, 7.47, 40.83], [-1.88, 6.87, 40.19], [-1.13, 1.17, 40.09], [-2.48, 4.72, 39.79], [-0.05, 8.15, 39.79], [-3.73, 8.17, 39.43], [-3.08, 2.54, 39.5], [-1.17, 9.68, 38.59], [-14.05, 1.84, 38.6], [-4.3, 0.11, 37.89], [-6.06, 7.95, 37.9], [-3.04, 7.7, 37.1], [-13.51, 9.92, 37.02], [-4.89, 6.42, 36.73], [-2.45, 9.87, 36.74], [-6.04, 9.83, 36.45], [-1.86, 1.69, 36.38], [-0.61, 9.27, 35.58], [-13.5, 1.43, 35.57], [-3.72, 10.06, 34.87], [-5.49, 7.55, 34.87], [-1.87, 6.87, 34.07], [-1.16, 1.2, 34.0], [-2.45, 4.69, 33.72], [-0.01, 8.14, 33.72], [-3.74, 8.19, 33.43], [-3.04, 2.52, 33.35], [-1.17, 9.68, 32.55], [-14.05, 1.84, 32.55], [-4.3, 0.11, 31.85], [-6.06, 7.95, 31.86], [-3.08, 7.72, 30.98], [-13.5, 9.91, 31.0], [-4.92, 6.43, 30.66], [-2.48, 9.89, 30.66], [-6.02, 9.8, 30.36], [-1.87, 1.69, 30.28], [-0.6, 9.21, 29.61], [-13.41, 1.44, 29.61], [-3.86, 10.11, 28.85], [-5.58, 7.7, 28.88], [-1.8, 6.81, 27.96], [-1.31, 1.29, 27.82], [-2.68, 4.72, 27.73], [-0.11, 8.33, 27.72], [-3.63, 8.12, 27.5], [-3.13, 2.58, 27.34], [-1.72, 9.54, 26.87], [-14.11, 2.39, 26.88], [-9.23, 4.13, 43.57], [-11.5, 0.91, 43.56], [-8.01, 0.86, 43.12], [-3.62, 2.93, 42.9], [-9.87, 10.06, 42.72], [-7.55, 2.99, 42.71], [-11.08, 3.03, 42.65], [-6.65, 5.07, 42.5], [-5.6, 2.49, 41.58], [-3.87, 4.94, 41.58], [-8.55, 3.15, 40.84], [-10.36, 0.57, 40.83], [-6.76, 10.32, 40.19], [-6.01, 4.62, 40.09], [-7.36, 8.17, 39.79], [-4.93, 1.25, 39.79], [-8.61, 1.27, 39.43], [-7.96, 5.99, 39.5], [-6.05, 2.77, 38.59], [-4.29, 5.29, 38.6], [-9.18, 3.57, 37.89], [-10.94, 1.05, 37.9], [-7.92, 0.79, 37.1], [-3.75, 3.02, 37.02], [-9.77, 9.87, 36.73], [-7.33, 2.97, 36.74], [-10.92, 2.92, 36.45], [-6.74, 5.14, 36.38], [-5.49, 2.37, 35.58], [-3.74, 4.88, 35.57], [-8.6, 3.16, 34.87], [-10.37, 0.64, 34.87], [-6.75, 10.32, 34.07], [-6.04, 4.65, 34.0], [-7.33, 8.14, 33.72], [-4.89, 1.24, 33.72], [-8.62, 1.29, 33.43], [-7.92, 5.97, 33.35], [-6.05, 2.77, 32.55], [-4.29, 5.29, 32.55], [-9.18, 3.57, 31.85], [-10.94, 1.05, 31.86], [-7.96, 0.82, 30.98], [-3.73, 3.01, 31.01], [-9.8, 9.88, 30.66], [-7.36, 2.99, 30.66], [-10.9, 2.9, 30.35], [-6.75, 5.14, 30.27], [-5.48, 2.31, 29.61], [-3.62, 4.9, 29.64], [-8.74, 3.21, 28.84], [-10.47, 0.77, 28.85], [-6.67, 10.26, 27.96], [-6.21, 4.73, 27.8], [-7.54, 8.16, 27.74], [-4.99, 1.42, 27.73], [-8.51, 1.2, 27.49], [-8.02, 6.03, 27.33], [-6.6, 2.63, 26.87], [-4.36, 5.85, 26.91]], "relaxed_positions_A": [[-9.17, 2.59, 6.83], [-10.99, 10.34, 8.76], [-9.16, 2.58, 10.67], [-10.98, 0.0, 12.66], [-9.15, 2.59, 14.49], [-10.98, 0.0, 16.32], [-9.15, 2.59, 18.15], [-11.0, 0.14, 20.33], [-8.95, 2.72, 21.63], [-11.2, 0.97, 24.7], [-9.17, 7.76, 6.83], [-10.99, 5.17, 8.76], [-9.16, 7.76, 10.67], [-10.98, 5.18, 12.66], [-9.15, 7.76, 14.49], [-10.98, 5.18, 16.32], [-9.15, 7.76, 18.15], [-11.01, 5.2, 20.09], [-8.9, 7.57, 23.56], [-9.75, 4.2, 24.61], [-5.51, 2.59, 6.83], [-7.33, 10.34, 8.76], [-5.5, 2.58, 10.67], [-7.32, 0.0, 12.66], [-5.49, 2.59, 14.49], [-7.32, 0.0, 16.32], [-5.49, 2.59, 18.15], [-7.4, 9.71, 20.67], [-5.42, 2.25, 21.74], [-7.68, 0.62, 24.15], [-5.51, 7.76, 6.83], [-7.33, 5.17, 8.76], [-5.5, 7.76, 10.67], [-7.32, 5.18, 12.66], [-5.49, 7.76, 14.49], [-7.32, 5.18, 16.32], [-5.49, 7.76, 18.15], [-7.35, 5.8, 20.66], [-5.25, 7.88, 23.1], [-6.26, 4.66, 24.1], [-1.85, 2.59, 6.83], [-3.67, 10.34, 8.76], [-1.84, 2.58, 10.67], [-3.66, 0.0, 12.66], [-1.83, 2.59, 14.49], [-3.66, 0.0, 16.32], [-1.83, 2.59, 18.15], [-3.64, 9.93, 20.33], [-1.83, 2.44, 21.7], [-4.14, 0.48, 24.7], [-1.85, 7.76, 6.83], [-3.67, 5.17, 8.76], [-1.84, 7.76, 10.67], [-3.66, 5.18, 12.66], [-1.83, 7.76, 14.49], [-3.66, 5.18, 16.32], [-1.83, 7.76, 18.15], [-3.76, 5.27, 20.28], [-1.71, 7.62, 22.29], [-2.26, 4.49, 24.45], [-12.83, 2.59, 6.83], [-0.01, 10.34, 8.76], [-12.82, 2.58, 10.67], [0.0, 0.0, 12.66], [-12.81, 2.59, 14.49], [0.0, 0.0, 16.32], [-12.81, 2.59, 18.15], [-14.6, 10.23, 20.07], [-13.11, 3.62, 23.02], [-14.63, 0.14, 23.83], [-12.83, 7.76, 6.83], [-0.01, 5.17, 8.76], [-12.82, 7.76, 10.67], [0.0, 5.18, 12.66], [-12.81, 7.76, 14.49], [0.0, 5.18, 16.32], [-12.81, 7.76, 18.15], [-0.03, 5.25, 20.11], [-12.35, 7.79, 22.23], [-14.23, 6.76, 24.94], [-14.11, 7.59, 43.54], [-1.74, 4.37, 43.54], [-12.9, 4.31, 43.1], [-8.51, 6.39, 42.88], [-0.12, 3.16, 42.69], [-12.44, 6.45, 42.69], [-1.32, 6.49, 42.63], [-11.54, 8.53, 42.48], [-10.49, 5.95, 41.56], [-8.76, 8.4, 41.56], [-13.43, 6.61, 40.82], [-0.61, 4.03, 40.81], [-11.64, 3.43, 40.16], [-10.9, 8.08, 40.07], [-12.24, 1.27, 39.76], [-9.81, 4.71, 39.76], [-13.5, 4.73, 39.41], [-12.84, 9.45, 39.48], [-10.94, 6.23, 38.57], [-9.17, 8.75, 38.57], [-14.06, 7.02, 37.87], [-1.18, 4.51, 37.88], [-12.8, 4.25, 37.07], [-8.63, 6.47, 37.0], [-0.02, 2.98, 36.71], [-12.22, 6.43, 36.71], [-1.16, 6.38, 36.43], [-11.63, 8.6, 36.35], [-10.38, 5.82, 35.56], [-8.62, 8.34, 35.54], [-13.48, 6.62, 34.85], [-0.61, 4.1, 34.85], [-11.63, 3.42, 34.05], [-10.93, 8.11, 33.97], [-12.22, 1.25, 33.69], [-9.78, 4.7, 33.69], [-13.51, 4.74, 33.4], [-12.8, 9.43, 33.33], [-10.94, 6.23, 32.52], [-9.17, 8.75, 32.53], [-14.06, 7.02, 31.83], [-1.18, 4.51, 31.83], [-12.84, 4.28, 30.9], [-8.62, 6.46, 30.99], [-0.05, 2.98, 30.64], [-12.24, 6.45, 30.65], [-1.15, 6.36, 30.33], [-11.64, 8.61, 30.26], [-10.38, 5.76, 29.58], [-8.55, 8.36, 29.58], [-13.63, 6.68, 28.85], [-0.73, 4.21, 28.84], [-11.52, 3.34, 27.89], [-11.07, 8.2, 27.81], [-12.43, 1.27, 27.69], [-9.87, 4.89, 27.7], [-13.38, 4.66, 27.54], [-12.9, 9.49, 27.28], [-11.48, 6.11, 26.87], [-9.23, 9.28, 26.86], [-4.35, 0.68, 43.54], [-6.63, 7.82, 43.54], [-3.14, 7.77, 43.1], [-13.39, 9.84, 42.88], [-5.0, 6.61, 42.69], [-2.67, 9.9, 42.69], [-6.2, 9.94, 42.63], [-1.78, 1.63, 42.48], [-0.73, 9.4, 41.56], [-13.64, 1.49, 41.56], [-3.67, 10.06, 40.82], [-5.49, 7.48, 40.81], [-1.88, 6.88, 40.16], [-1.13, 1.18, 40.07], [-2.48, 4.72, 39.76], [-0.05, 8.16, 39.76], [-3.74, 8.18, 39.41], [-3.08, 2.55, 39.48], [-1.18, 9.68, 38.57], [-14.05, 1.84, 38.57], [-4.3, 0.12, 37.87], [-6.06, 7.96, 37.88], [-3.04, 7.7, 37.07], [-13.51, 9.92, 37.0], [-4.9, 6.43, 36.71], [-2.46, 9.88, 36.71], [-6.04, 9.83, 36.43], [-1.87, 1.7, 36.35], [-0.62, 9.28, 35.56], [-13.5, 1.44, 35.54], [-3.72, 10.07, 34.85], [-5.5, 7.55, 34.85], [-1.87, 6.87, 34.05], [-1.16, 1.2, 33.97], [-2.46, 4.7, 33.69], [-0.02, 8.15, 33.69], [-3.75, 8.2, 33.4], [-3.04, 2.53, 33.33], [-1.18, 9.68, 32.52], [-14.05, 1.84, 32.53], [-4.3, 0.12, 31.83], [-6.06, 7.96, 31.83], [-3.08, 7.73, 30.91], [-13.5, 9.92, 30.99], [-4.93, 6.44, 30.64], [-2.48, 9.91, 30.65], [-6.02, 9.81, 30.33], [-1.88, 1.7, 30.26], [-0.62, 9.23, 29.57], [-13.43, 1.46, 29.57], [-3.86, 10.14, 28.84], [-5.61, 7.67, 28.85], [-1.78, 6.8, 27.91], [-1.31, 1.3, 27.8], [-2.67, 4.72, 27.7], [-0.11, 8.34, 27.7], [-3.63, 8.12, 27.52], [-3.14, 2.59, 27.3], [-1.72, 9.55, 26.85], [-14.11, 2.39, 26.85], [-9.23, 4.14, 43.54], [-11.51, 0.92, 43.54], [-8.02, 0.86, 43.1], [-3.63, 2.94, 42.88], [-9.88, 10.07, 42.69], [-7.55, 3.0, 42.69], [-11.08, 3.03, 42.63], [-6.66, 5.08, 42.48], [-5.61, 2.5, 41.56], [-3.88, 4.94, 41.56], [-8.55, 3.16, 40.82], [-10.37, 0.58, 40.81], [-6.76, 10.33, 40.16], [-6.01, 4.63, 40.07], [-7.36, 8.17, 39.76], [-4.93, 1.26, 39.76], [-8.62, 1.28, 39.41], [-7.96, 6.0, 39.48], [-6.06, 2.78, 38.57], [-4.29, 5.29, 38.57], [-9.18, 3.57, 37.87], [-10.94, 1.06, 37.88], [-7.92, 0.8, 37.07], [-3.75, 3.02, 37.0], [-9.78, 9.88, 36.71], [-7.34, 2.97, 36.71], [-10.93, 2.93, 36.43], [-6.75, 5.15, 36.35], [-5.5, 2.37, 35.56], [-3.74, 4.89, 35.54], [-8.6, 3.17, 34.85], [-10.38, 0.65, 34.85], [-6.75, 10.32, 34.05], [-6.05, 4.66, 33.97], [-7.34, 8.15, 33.69], [-4.9, 1.25, 33.69], [-8.63, 1.29, 33.4], [-7.92, 5.98, 33.33], [-6.06, 2.78, 32.52], [-4.29, 5.29, 32.53], [-9.18, 3.57, 31.83], [-10.94, 1.06, 31.83], [-7.96, 0.83, 30.91], [-3.74, 3.01, 30.98], [-9.81, 9.89, 30.64], [-7.36, 3.0, 30.65], [-10.9, 2.91, 30.33], [-6.76, 5.15, 30.26], [-5.5, 2.31, 29.58], [-3.67, 4.91, 29.58], [-8.74, 3.23, 28.84], [-10.49, 0.76, 28.84], [-6.65, 10.25, 27.88], [-6.19, 4.75, 27.8], [-7.55, 8.17, 27.7], [-4.99, 1.44, 27.7], [-8.51, 1.21, 27.51], [-8.02, 6.04, 27.28], [-6.6, 2.65, 26.86], [-4.35, 5.85, 26.87]], "largest_force_eV_per_A": 0.05}, "notes_on_the_results": {"warnings": ["The joined cell has rearranged, moving an atom of Ar in Ar by 2.1 Å, and another search could end elsewhere."]}, "run_times": ["structure search with the learned potential PET-MAD and D3 (260 atoms): 452 s on 16 vCPUs (Intel Xeon).", "r²SCAN+rVV10 potentials and edges of a bulk crystal in our DFT code, 2 runs (1 to 20 atoms): 8 to 9 s each on 16 vCPUs (AMD EPYC, Intel Xeon).", "HSE06 band edges of a bulk crystal in our DFT code (1 atoms): 5 s on 16 vCPUs (AMD EPYC).", "HSE06 band edges of a bulk crystal in our DFT code (20 atoms): 29 s on 60 vCPUs (AMD EPYC).", "r²SCAN+rVV10 relaxation of a slab in our DFT code, 3 runs (80 to 260 atoms): 34 to 885 s each on 16 vCPUs (AMD EPYC).", "r²SCAN+rVV10 single point of a slab in our DFT code, 3 runs (80 to 260 atoms): 29 to 547 s each on 16 vCPUs (AMD EPYC)."]}